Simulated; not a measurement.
{"material": "amorphous Sb₂₁Ge₁₃Te₅₈.₁S₇.₉", "family": "chalcogenide glasses", "design": {"Ge": 13, "As": 0, "Sb": 21, "Si": 0, "Ga": 0, "chalcogens": {"Te": 88, "S": 12}}, "nominal_atomic_percent": {"Sb": 21, "Ge": 13, "Te": 58.08, "S": 7.92}, "method": "One small cell of this glass, which a learned potential quenched from the melt. r²SCAN-D3 in the DFT code relaxed the atoms without spin, in a cell whose volume the potential had set, and HSE06 was run on the result. A gap lies between a cell's highest filled and lowest empty levels at Γ. The gap without tail states leaves about four orbitals per hundred atoms out of each band. The formation energy is from the elements' crystals, with no correction. The quench is many orders of magnitude faster than any real melt's, and the glass has no hydrogen or pores, so a deposited film may be denser or lighter. This composition may crystallise or unmix when it is really melted. In tests r²SCAN-D3 lowered the potential's resting cells by 20 to 75 meV/atom, so the potential's structures are approximate.", "check_against_measurements": "None of these values has been checked against measurements.", "atoms_in_the_cell": {"Ge": 10, "S": 6, "Sb": 16, "Te": 45}, "shows_crystalline_order": false, "formation_energy_ev_per_atom": -0.005, "r2scan_gap_ev": 0.576, "r2scan_gap_without_tail_states_ev": 0.921, "hse06_gap_ev": 0.871, "hse06_gap_without_tail_states_ev": 1.231, "relaxation": {"converged": true, "steps": 21, "energy_change_ev": -2.341, "largest_force_left_ev_per_angstrom": 0.048}, "structure_from_the_learned_potential": {"cubic_cell_side_angstrom": 13.735, "positions_angstrom": {"Ge": [[11.035, 3.657, 10.155], [8.552, 0.874, 10.091], [9.319, 12.795, 0.398], [4.479, 5.018, 13.506], [8.805, 4.985, 4.573], [10.834, 7.672, 10.027], [4.067, 9.185, 6.039], [10.429, 7.03, 1.729], [4.843, 2.535, 9.84], [3.308, 10.992, 3.283]], "S": [[9.383, 9.422, 9.903], [12.787, 10.367, 8.905], [6.607, 5.652, 13.712], [5.539, 9.035, 0.562], [2.23, 5.802, 8.059], [4.785, 9.42, 3.807]], "Sb": [[10.902, 10.411, 7.275], [13.085, 5.298, 0.178], [6.292, 0.847, 13.159], [5.471, 6.315, 3.583], [1.807, 0.954, 4.001], [2.239, 1.962, 12.937], [7.593, 8.247, 8.527], [11.686, 12.66, 11.029], [11.4, 13.365, 3.913], [8.905, 5.13, 7.318], [0.904, 7.912, 8.207], [0.423, 4.176, 7.892], [0.816, 11.943, 8.079], [4.76, 10.855, 12.875], [13.074, 4.174, 4.084], [7.123, 7.898, 12.786]], "Te": [[6.715, 3.769, 3.576], [10.481, 3.262, 3.576], [4.346, 2.689, 1.033], [10.761, 1.623, 11.795], [11.792, 6.93, 7.623], [0.012, 2.907, 1.599], [12.349, 10.848, 4.828], [3.214, 2.907, 5.584], [9.029, 13.523, 5.502], [8.503, 1.4, 1.239], [12.869, 6.806, 2.774], [2.785, 10.183, 9.124], [0.475, 13.662, 10.317], [10.594, 13.128, 8.159], [1.361, 8.528, 5.507], [3.906, 0.29, 11.214], [4.417, 12.629, 1.499], [13.222, 1.022, 5.648], [10.473, 2.83, 7.724], [3.079, 12.554, 5.381], [7.147, 2.92, 11.399], [8.777, 7.475, 3.699], [2.808, 5.253, 3.51], [6.853, 10.564, 7.023], [5.5, 8.178, 10.441], [2.312, 1.929, 8.097], [10.394, 9.108, 0.093], [6.979, 12.763, 3.6], [12.431, 8.205, 12.096], [2.279, 7.721, 11.917], [6.312, 3.902, 7.407], [5.34, 6.702, 6.376], [13.512, 4.29, 10.657], [8.566, 10.985, 2.147], [1.595, 13.277, 0.668], [9.269, 5.623, 10.668], [1.889, 10.304, 13.137], [10.258, 4.835, 0.291], [7.998, 12.407, 11.791], [11.938, 12.681, 0.279], [3.518, 4.654, 11.116], [1.206, 9.868, 2.265], [2.623, 6.55, 0.842], [5.404, 12.059, 8.892], [6.441, 0.848, 7.952]]}}, "structure_relaxed_by_dft": {"cubic_cell_side_angstrom": 13.735, "positions_angstrom": {"Ge": [[10.963, 3.805, 10.425], [8.48, 1.154, 9.483], [9.266, 12.785, 0.451], [4.306, 4.957, 13.423], [8.747, 4.97, 4.716], [10.824, 7.666, 10.164], [3.905, 9.393, 6.099], [10.545, 6.93, 1.766], [4.773, 2.527, 9.832], [3.274, 10.84, 3.07]], "S": [[9.559, 9.53, 10.149], [12.849, 10.359, 8.864], [6.454, 5.58, 13.67], [5.735, 9.147, 0.452], [1.998, 5.537, 7.731], [4.501, 9.175, 3.831]], "Sb": [[11.08, 10.505, 7.134], [13.308, 5.233, 0.439], [6.428, 0.988, 13.183], [5.466, 6.299, 3.606], [2.129, 0.957, 3.679], [2.154, 1.852, 13.094], [7.783, 8.672, 8.548], [11.32, 13.174, 10.938], [11.3, 12.879, 3.494], [8.449, 5.308, 7.423], [0.794, 7.672, 8.307], [0.238, 3.886, 7.907], [0.72, 12.102, 8.154], [5.009, 10.937, 12.677], [13.193, 3.826, 4.375], [7.084, 7.756, 12.675]], "Te": [[6.657, 3.74, 3.724], [10.497, 3.144, 4.204], [4.347, 2.699, 1.027], [10.845, 1.931, 12.214], [11.711, 7.067, 7.724], [0.064, 2.778, 1.775], [12.673, 10.754, 4.741], [3.117, 2.81, 5.657], [9.275, 13.416, 5.426], [8.532, 1.313, 1.457], [12.951, 6.728, 2.862], [2.763, 10.478, 9.364], [0.297, 13.696, 10.496], [11.023, 13.287, 7.603], [1.33, 8.511, 5.724], [3.895, 0.31, 11.411], [4.61, 12.509, 1.422], [13.351, 0.88, 4.995], [10.126, 2.977, 8.045], [3.231, 12.454, 5.142], [7.166, 2.943, 11.187], [8.868, 7.405, 3.678], [2.831, 5.293, 3.514], [6.864, 11.065, 7.333], [5.541, 8.195, 10.296], [2.118, 1.749, 8.064], [10.527, 8.993, 0.096], [6.808, 12.08, 3.595], [12.532, 8.135, 12.122], [2.42, 7.741, 11.799], [5.985, 3.94, 7.487], [5.551, 6.97, 6.414], [13.462, 4.494, 10.614], [8.96, 10.939, 2.372], [1.567, 13.224, 0.781], [9.218, 5.743, 10.879], [1.923, 10.318, 12.796], [10.432, 4.662, 0.577], [7.798, 12.264, 12.021], [11.871, 12.662, 0.006], [3.422, 4.608, 11.039], [1.182, 9.883, 1.787], [2.651, 6.542, 0.942], [4.884, 12.299, 8.863], [6.701, 1.149, 7.464]]}}, "run_times": ["a learned potential's quench at 0.5 K/ps in LAMMPS, 4 melts to a run, 4 runs (399 to 401 atoms): 7,040 to 7,238 s each on 4 vCPUs (AMD EPYC).", "a learned potential's quench of 6 small cells in LAMMPS (77 atoms): 198 s on 4 vCPUs (AMD EPYC).", "r²SCAN-D3 relaxation, 6 runs (76 to 77 atoms): 163 to 433 s each on 16 vCPUs (AMD EPYC, Intel Xeon).", "r²SCAN-D3 single point, 6 runs (76 to 77 atoms): 17 to 25 s each on 16 vCPUs (Intel Xeon).", "HSE06 single point, 6 runs (76 to 77 atoms): 29 to 76 s each on 16 vCPUs (AMD EPYC, Intel Xeon)."]}